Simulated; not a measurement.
{"material": "amorphous Y₄₅Si₃₃Al₂₂ oxide", "family": "silicate, aluminate and oxynitride glasses", "design": {"Al": 22, "Mg": 0, "Sr": 0, "La": 0, "Y": 45, "Sc": 0, "Ta": 0, "Ti": 0, "nitrogen": 0}, "nominal_atomic_percent": {"Y": 16.89, "Si": 12.38, "Al": 8.26, "O": 62.48}, "method": "One small cell of this glass, which a learned potential quenched from the melt. r²SCAN in the DFT code relaxed the atoms without spin, in a cell whose volume the potential had set, and HSE06 was run on the result. A gap lies between a cell's highest filled and lowest empty levels at Γ, so tail and defect states count. The formation energy is from the elements' crystals and O₂ and N₂ molecules, with no correction. The quench is many orders of magnitude faster than any real melt's, and the glass has no hydrogen or pores, so a deposited film may be denser or lighter. This composition may crystallise or unmix when it is really melted.", "check_against_measurements": "None of these values has been checked against measurements.", "atoms_in_the_cell": {"Al": 6, "O": 50, "Si": 10, "Y": 14}, "shows_crystalline_order": false, "formation_energy_ev_per_atom": -3.387, "r2scan_gap_ev": 4.36, "hse06_gap_ev": 5.424, "relaxation": {"converged": true, "steps": 6, "energy_change_ev": -0.071, "largest_force_left_ev_per_angstrom": 0.027}, "structure_from_the_learned_potential": {"cubic_cell_side_angstrom": 10.206, "positions_angstrom": {"Al": [[1.481, 8.447, 3.797], [1.766, 1.212, 4.272], [4.877, 8.065, 4.299], [1.296, 0.39, 1.638], [7.401, 2.221, 7.725], [7.559, 6.631, 8.837]], "O": [[10.003, 5.945, 9.973], [2.931, 0.231, 0.961], [4.313, 4.414, 6.533], [2.441, 9.748, 7.724], [4.901, 6.634, 5.235], [8.648, 9.123, 6.163], [3.505, 1.004, 4.077], [7.481, 5.375, 10.195], [6.597, 0.097, 1.431], [8.24, 5.977, 7.383], [4.113, 6.008, 9.881], [7.863, 8.258, 9.365], [6.727, 3.43, 1.903], [9.556, 3.357, 0.137], [6.528, 3.672, 8.053], [0.769, 1.762, 8.699], [6.847, 4.519, 4.277], [8.63, 2.668, 3.866], [3.276, 2.024, 6.93], [3.411, 7.342, 7.729], [7.617, 7.247, 4.708], [0.857, 6.845, 4.23], [8.299, 1.432, 9.073], [5.766, 8.241, 2.753], [1.913, 4.591, 7.251], [1.148, 9.818, 4.841], [6.022, 1.975, 3.973], [5.079, 1.621, 10.028], [10.069, 0.59, 0.601], [3.936, 3.474, 1.661], [1.908, 7.673, 9.725], [4.699, 5.938, 2.279], [9.031, 5.156, 2.074], [2.817, 4.666, 3.88], [3.231, 8.146, 3.672], [2.194, 5.541, 1.566], [5.924, 6.696, 8.143], [6.265, 0.911, 7.439], [0.679, 2.141, 5.345], [8.675, 2.334, 6.523], [1.092, 8.855, 2.104], [4.774, 8.535, 9.758], [5.867, 9.216, 5.304], [1.243, 1.734, 2.708], [3.357, 3.522, 9.019], [7.821, 9.716, 3.717], [9.802, 4.565, 5.195], [1.226, 7.278, 6.928], [8.118, 7.961, 1.792], [0.232, 8.96, 8.442]], "Si": [[3.207, 3.591, 7.363], [3.496, 4.848, 2.396], [9.746, 1.814, 9.754], [1.797, 8.287, 8.132], [7.078, 3.105, 3.463], [9.468, 2.971, 5.258], [7.496, 8.864, 5.075], [8.994, 4.871, 0.47], [4.568, 7.188, 8.845], [7.141, 9.122, 2.36]], "Y": [[9.826, 8.292, 0.238], [2.864, 6.08, 5.749], [3.418, 7.819, 1.318], [5.478, 3.848, 10.058], [9.546, 6.811, 5.968], [0.197, 0.292, 6.86], [6.948, 6.086, 2.672], [6.322, 5.288, 6.318], [4.954, 1.127, 5.686], [0.651, 4.867, 3.247], [3.035, 1.175, 9.093], [6.495, 10.049, 9.42], [1.94, 5.387, 9.44], [4.686, 1.437, 2.091]]}}, "structure_relaxed_by_dft": {"cubic_cell_side_angstrom": 10.206, "positions_angstrom": {"Al": [[1.466, 8.445, 3.8], [1.758, 1.202, 4.278], [4.862, 8.076, 4.307], [1.289, 0.402, 1.649], [7.389, 2.216, 7.722], [7.562, 6.629, 8.823]], "O": [[10.002, 5.932, 9.961], [2.92, 0.25, 0.956], [4.311, 4.417, 6.505], [2.5, 9.743, 7.721], [4.886, 6.641, 5.235], [8.637, 9.103, 6.185], [3.496, 0.977, 4.07], [7.474, 5.375, 10.183], [6.605, 0.093, 1.437], [8.249, 5.937, 7.396], [4.133, 6.027, 9.894], [7.892, 8.251, 9.347], [6.72, 3.407, 1.907], [9.522, 3.348, 0.153], [6.516, 3.665, 8.055], [0.767, 1.768, 8.717], [6.888, 4.519, 4.277], [8.651, 2.664, 3.848], [3.278, 2.043, 6.926], [3.394, 7.312, 7.746], [7.6, 7.232, 4.734], [0.836, 6.84, 4.21], [8.315, 1.411, 9.05], [5.759, 8.253, 2.77], [1.924, 4.589, 7.254], [1.134, 9.809, 4.856], [6.03, 2.0, 4.005], [5.093, 1.622, 10.04], [10.056, 0.587, 0.616], [3.93, 3.478, 1.663], [1.906, 7.684, 9.724], [4.7, 5.941, 2.297], [9.015, 5.159, 2.064], [2.8, 4.675, 3.854], [3.215, 8.149, 3.682], [2.198, 5.537, 1.544], [5.929, 6.709, 8.127], [6.258, 0.899, 7.455], [0.676, 2.131, 5.36], [8.643, 2.331, 6.497], [1.114, 8.855, 2.098], [4.775, 8.545, 9.734], [5.859, 9.21, 5.321], [1.241, 1.739, 2.721], [3.386, 3.537, 9.008], [7.817, 9.706, 3.734], [9.817, 4.552, 5.19], [1.218, 7.315, 6.908], [8.116, 7.963, 1.803], [0.27, 8.995, 8.45]], "Si": [[3.218, 3.6, 7.359], [3.496, 4.857, 2.384], [9.738, 1.805, 9.764], [1.822, 8.297, 8.117], [7.098, 3.106, 3.462], [9.472, 2.958, 5.252], [7.488, 8.854, 5.086], [8.981, 4.874, 0.466], [4.577, 7.189, 8.841], [7.144, 9.119, 2.373]], "Y": [[9.842, 8.288, 0.219], [2.858, 6.069, 5.738], [3.405, 7.843, 1.307], [5.488, 3.827, 10.05], [9.537, 6.79, 5.981], [0.152, 0.298, 6.869], [6.944, 6.092, 2.683], [6.317, 5.309, 6.307], [4.937, 1.122, 5.692], [0.646, 4.869, 3.235], [3.055, 1.176, 9.092], [6.512, 10.047, 9.426], [1.957, 5.405, 9.411], [4.69, 1.46, 2.109]]}}, "run_times": ["a learned potential's quench at 7 K/ps in LAMMPS, 4 melts to a run, 4 runs (397 to 400 atoms): 3,165 to 3,551 s each on 4 vCPUs (AMD EPYC).", "a learned potential's quench of 6 small cells in LAMMPS (80 atoms): 205 s on 4 vCPUs (AMD EPYC).", "r²SCAN relaxation, 6 runs (80 atoms): 21 to 64 s each on 16 vCPUs (AMD EPYC).", "r²SCAN single point, 6 runs (80 atoms): 6 to 15 s each on 16 vCPUs (AMD EPYC, Intel Xeon).", "HSE06 single point, 6 runs (80 atoms): 12 to 57 s each on 16 vCPUs (AMD EPYC, Intel Xeon)."]}